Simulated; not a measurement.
{"formula": "RbNaV2O6", "space_group": "C2/c", "property": "Bader charges", "method": {"name": "r²SCAN, with Bader's analysis of the density", "program": "our DFT code", "known_error": "In our tests on over 100 crystals, our DFT code's and VASP's mean charges of an element differed by 0.01 e in the median, and by about 0.3 e at most, in perchlorates, where our DFT code's match a calculation with all the electrons."}, "notes": ["Sites are numbered by element in the order of the structure's list, and are given only where an element's atoms differ by 0.05 e or more.", "A Bader charge is not an oxidation state: in a salt it's usually smaller, and in an alloy it also counts how the atoms share the space.", "Our own script averages the atoms' charges, and gives any maximum of the density on a bond between two like atoms of a non-metal or metalloid to those atoms.", "The remaining notes are on the crystal's structure and ground state.", "In a chromate or an alkali metal's vanadate, the gap in r²SCAN can be too wide, as four were by 15 to 23% in our tests."], "structure": {"cell": {"a": 10.62, "b": 10.361, "c": 5.821, "beta": 103.24}, "sites": [["Rb", "4e", 0, 0.1979, 0.25], ["Na", "4e", 0, 0.5968, 0.25], ["V", "8f", 0.2158, 0.0825, 0.793], ["O", "8f", 0.1251, 0.421, 0.1419], ["O", "8f", 0.1557, 0.0118, 0.0302], ["O", "8f", 0.1605, 0.2297, 0.7376]], "relaxed_in": "r²SCAN", "starting_structure": "a guess, made by putting other elements into another crystal's structure, and relaxing or resizing it with learned potentials"}, "values": {"mean_charges_e": {"Rb": 0.88, "Na": 0.9, "V": 2.25, "O": -1.05}, "charges_of_unlike_sites_e": {"O1": -1.02, "O2": -1.14, "O3": -0.98}, "mean_basin_volumes_Å3": {"Rb": 24.4, "Na": 8.6, "V": 7.7, "O": 17.9}}, "ground_state": {"method": "r²SCAN", "program": "our DFT code", "energy_above_hull_meV_per_atom": 0, "magnetic_order": "none"}, "run_times": {"this_property": ["Our DFT code, r²SCAN single point with Bader charges (20 atoms, 144 k-points): 12 s on 16 vCPUs (AMD EPYC)."]}}